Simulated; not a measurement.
{"material": "Im-3 IrP₃(110) on I-42d CuInS₂(110)", "family": "junctions of semiconductors and insulators", "design": {"substrate": "CuInS2", "film": "IrP3", "fit": 1}, "method": "One abrupt interface between two stoichiometric slabs in vacuum, at 0 K, with the film strained to the substrate. Indices are on the axes of each space group's standard setting. Each crystal was relaxed beforehand in r²SCAN+rVV10 in VASP. The learned potential PET-MAD ranked its faces and endings, and with D3 chose the arrangement, and but for magnetic metals and some other magnets set the film's thinning and inner displacements and each slab's far face, which DFT holds as they are. r²SCAN+rVV10 in our DFT code (PAW, 480 eV, dipole correction) relaxed up to 6 Å on each side of the interface, and the same atoms of each slab alone, for up to three pairs of endings. The values are those of the pair with the highest work of separation less the cost of its two cuts, which is the potential's less what the bare slabs gain in DFT. Band edges are those of the unstrained bulk crystals in HSE06, plus any spin–orbit shift from r²SCAN in VASP, lined up by the atoms' potentials in each slab's middle, and followed to the interface along any field there.", "check_against_measurements": {"summary": "The valence offsets were compared with published measurements on 103 pairs, whatever face was measured, and the conduction offsets on 40, many of them derived from measured gaps. They were 0.91 and 0.93 eV off (root mean square). Half of the valence offsets were within 0.38 eV, but 19 missed by over 1 eV, and the worst by 3.9 eV. Sorted afterwards, those with a face that is said to be made neutral by a partly filled plane, or with a warning of a field, did no better than predicting no change, and those with a gap of over 6 eV were about 1.2 eV off. The work and the dipole are unchecked. About a fifth of the library was added after this comparison: most of its magnets, ordered alloys and semimetals, every crystal of over 24 atoms, and those with Pr, Nd or a noble gas.", "properties": {"valence offset": {"bar": "missed, with a mean error in a change of 0.92 eV, against a bar of 0.35 and 1.76 for predicting no change", "least_change_taken_as_resolved": "0.95 eV"}, "conduction offset": {"bar": "missed, with a mean error in a change of 0.70 eV, against a bar of 0.35 and 1.42 for predicting no change", "least_change_taken_as_resolved": "0.95 eV"}}}, "known_limit": "Our DFT code often warns that a k-mesh, which is shifted off Γ, lacks the crystal's symmetry. For 107 bulk crystals with that warning, the HSE06 gaps were within 0.1 eV of VASP's. Its effect on the slabs is untested.", "warnings": ["Nothing tests how far the two crystals would react in time, or whether this interface could be grown. Other faces, endings or oxygen contents can give very different values."], "caution": "Some of these results are doubtful; see the notes after them.", "substrate": {"formula": "CuInS2", "space_group": "I-42d", "lattice_lengths_A": [5.497, 5.497, 11.102], "face": "(110)", "cells_in_the_ending": 1, "outer_planes_before_relaxing": "CuInS₂, CuInS₂ at 2.1 Å", "on_the_relaxed_bare_face": "each element's outermost atom lies at a depth of 0.0 Å for S, 0.7 Å for In and 0.8 Å for Cu", "hse06_gap_eV": 1.19, "r2scan_rvv10_gap_without_spin_orbit_coupling_eV": 0.36, "spin_orbit_coupling_included": true, "bare_ionisation_energy_eV": 5.83, "bare_electron_affinity_eV": 4.65}, "film": {"formula": "IrP3", "space_group": "Im-3", "lattice_lengths_A": [8.019, 8.019, 8.019], "face": "(110)", "cells_in_the_ending": 1, "outer_planes_before_relaxing": "Ir, P₂ at 0.8 Å, P at 1.2 Å, P₂ at 2.0 Å (the cut goes through a plane of Ir₂, and leaves it partly filled, with Ir)", "on_the_relaxed_bare_face": "each element's outermost atom lies at a depth of 0.0 Å for Ir and 0.5 Å for P", "note": "The lattice lengths are the unstrained crystal's, and the bare levels the strained film's.", "hse06_gap_eV": 0.7, "r2scan_rvv10_gap_without_spin_orbit_coupling_eV": 0.28, "spin_orbit_coupling_included": true, "bare_ionisation_energy_eV": 4.0, "bare_electron_affinity_eV": 3.31}, "fit": "1 cell of IrP₃(110) on 1 of CuInS₂(110), with [1-11] along [1-11], in 43.2 Å² and 112 atoms; the film is strained by −2.1% and −3.1% in the plane and +1.6% along its normal", "values": {"valence_offset_eV": 1.17, "conduction_offset_eV": 0.68, "work_of_separation_J_per_m2": 1.61, "shortest_distance_across_A": 2.26, "interface_dipole_eV": -0.66, "alignment": "staggered (type II), with the lower conduction edge in CuInS₂ and the higher valence edge in IrP₃"}, "standard_errors": {"valence_offset_eV": 0.2, "conduction_offset_eV": 0.2, "interface_dipole_eV": 0.2}, "definitions": {"valence_offset_eV": "The film's valence edge less the substrate's.", "conduction_offset_eV": "The film's conduction edge less the substrate's.", "work_of_separation_J_per_m2": "The energy to part the interface into two relaxed slabs, with the film still strained.", "shortest_distance_across_A": "The shortest distance between an atom of the substrate and one of the film.", "interface_dipole_eV": "How far joining raises the film's levels against the substrate's, from where a common vacuum level puts them.", "standard_errors": "Rough allowances for tied endings, a field in a slab, charge in r²SCAN's bands or a semimetal's gap on the k-mesh. They aren't statistical, and leave out the method's own error."}, "search": ["the learned potential PET-MAD, with D3's dispersion, relaxed 32 placings, and has a work of separation of 1.62 J/m² for this one", "CuInS₂ ends, before relaxing and in one cell of its face, in CuInS₂, CuInS₂ at 2.1 Å", "IrP₃ ends, before relaxing and in one cell of its face, in Ir, P₂ at 0.8 Å, P at 1.2 Å, P₂ at 2.0 Å (the cut goes through a plane of Ir₂, and leaves it partly filled, with Ir)"], "other_endings": [], "bonding": "shortest distance across 2.26 Å (P–Cu, the film's atom first); contacts within 1.17 times their covalent radii and 0.7 Å of both atoms' shortest: P–Cu 2.3 per nm² at 2.26 Å, Ir–S 4.6 per nm² at 2.36–2.54 Å, P–In 2.3 per nm² at 2.55 Å, Ir–Cu 2.3 per nm² at 2.96 Å", "structure": {"cell_A": [[6.777, 0.0, 0.0], [-2.318, 6.368, 0.0], [0.0, 0.0, 60.48]], "symbols": "S Cu In S S Cu In S S Cu In S S Cu In S S Cu In S S Cu In S S Cu In S S Cu In S S Cu In S S Cu In S S Cu In S S Cu In S Ir P P P P P P Ir Ir P P P P P P Ir Ir P P P P P P Ir Ir P P P P P P Ir Ir P P P P P P Ir Ir P P P P P P Ir Ir P P P P P P Ir Ir P P P P P P Ir", "substrate_atoms": 48, "positions_from_the_learned_potential_A": [[5.7, 0.84, 7.56], [-0.85, 2.98, 8.24], [1.35, 6.0, 8.17], [1.05, 3.77, 7.44], [4.34, 3.92, 9.51], [2.06, 3.31, 9.42], [0.07, 0.03, 9.59], [2.33, 0.98, 9.73], [1.14, 4.06, 11.41], [1.09, 6.37, 11.52], [5.59, 3.18, 11.52], [5.59, 0.7, 11.65], [2.19, 0.7, 13.36], [0.0, 0.0, 13.47], [2.23, 3.18, 13.47], [4.55, 4.07, 13.58], [5.7, 0.89, 15.3], [-1.16, 3.18, 15.42], [3.39, -0.0, 15.42], [1.03, 3.89, 15.53], [4.42, 3.89, 17.25], [2.23, 3.18, 17.36], [0.0, 0.0, 17.36], [2.32, 0.89, 17.47], [1.16, 4.07, 19.19], [3.39, -0.0, 19.3], [-1.16, 3.18, 19.3], [5.58, 0.7, 19.42], [2.19, 0.7, 21.13], [0.0, 0.0, 21.25], [2.23, 3.18, 21.25], [4.55, 4.07, 21.36], [5.7, 0.89, 23.08], [-1.16, 3.18, 23.19], [3.39, -0.0, 23.19], [1.03, 3.89, 23.3], [4.44, 3.96, 25.0], [2.27, 3.22, 25.14], [6.73, 0.07, 25.22], [2.29, 0.92, 25.18], [1.24, 3.96, 27.03], [1.03, 6.22, 26.91], [-1.14, 3.31, 27.09], [5.39, 0.82, 27.2], [1.93, 0.54, 28.55], [6.5, 0.6, 29.22], [2.31, 2.94, 29.17], [4.46, 4.31, 29.02], [4.24, 1.98, 53.04], [2.15, 2.43, 52.49], [1.28, 0.43, 52.4], [-1.3, 3.58, 52.09], [4.45, 0.85, 51.21], [0.67, 5.57, 51.2], [4.15, 4.48, 50.52], [6.57, 0.41, 50.41], [1.98, 3.64, 50.46], [-0.09, 2.69, 50.38], [1.86, 0.06, 49.49], [3.12, 1.85, 49.56], [5.43, 3.61, 48.81], [1.83, 4.72, 48.37], [5.47, 0.24, 48.36], [-0.28, 5.23, 47.53], [4.27, 2.05, 47.53], [4.39, 5.74, 46.72], [3.07, 3.86, 46.73], [3.12, 0.48, 46.27], [-0.11, 4.08, 45.5], [5.41, 2.29, 45.5], [1.87, 1.35, 44.69], [1.99, 3.64, 44.65], [6.54, 0.46, 44.65], [2.12, 5.93, 44.62], [4.1, 3.21, 43.81], [-1.42, 5.0, 43.81], [3.19, 0.43, 43.03], [-0.4, 1.55, 42.58], [0.92, 3.42, 42.58], [4.27, 2.05, 41.77], [-0.28, 5.23, 41.77], [2.16, 2.55, 40.96], [0.84, 0.67, 40.96], [5.35, 3.67, 40.51], [4.43, 0.89, 39.73], [0.86, 5.47, 39.74], [4.1, 4.54, 38.92], [6.54, 0.46, 38.89], [1.99, 3.64, 38.89], [-0.11, 2.74, 38.86], [1.87, 0.02, 38.05], [3.12, 1.81, 38.05], [5.41, 3.62, 37.27], [1.83, 4.73, 36.82], [5.46, 0.24, 36.82], [-0.28, 5.24, 36.02], [4.26, 2.06, 36.02], [4.39, 5.74, 35.19], [3.07, 3.86, 35.16], [3.09, 0.5, 34.75], [-0.07, 4.1, 33.99], [5.45, 2.3, 34.06], [1.82, 1.37, 33.17], [1.98, 3.65, 33.09], [6.48, 0.48, 33.15], [2.05, 5.96, 33.06], [4.29, 3.05, 32.29], [-1.45, 5.0, 32.34], [3.1, 0.54, 31.53], [6.07, 1.77, 31.14], [0.73, 3.53, 31.06], [-0.46, 5.38, 30.39]], "relaxed_positions_A": [[5.7, 0.84, 7.56], [-0.85, 2.98, 8.24], [1.35, 6.0, 8.17], [1.05, 3.77, 7.44], [4.34, 3.92, 9.51], [2.06, 3.31, 9.42], [0.07, 0.03, 9.59], [2.33, 0.98, 9.73], [1.14, 4.06, 11.41], [1.09, 6.37, 11.52], [5.59, 3.18, 11.52], [5.59, 0.7, 11.65], [2.19, 0.7, 13.36], [0.0, 0.0, 13.47], [2.23, 3.18, 13.47], [4.55, 4.07, 13.58], [5.7, 0.89, 15.3], [-1.16, 3.18, 15.42], [3.39, 0.0, 15.42], [1.03, 3.89, 15.53], [4.42, 3.89, 17.25], [2.23, 3.18, 17.36], [0.0, 0.0, 17.36], [2.32, 0.89, 17.47], [1.16, 4.07, 19.19], [3.39, 0.0, 19.3], [-1.16, 3.18, 19.3], [5.58, 0.7, 19.42], [2.19, 0.7, 21.13], [0.0, 0.0, 21.25], [2.23, 3.18, 21.25], [4.55, 4.07, 21.36], [5.7, 0.89, 23.08], [-1.16, 3.18, 23.19], [3.39, 0.0, 23.19], [1.03, 3.89, 23.3], [4.43, 3.93, 25.02], [2.26, 3.19, 25.12], [6.71, 0.05, 25.2], [2.27, 0.88, 25.2], [1.24, 3.91, 27.03], [1.01, 6.16, 26.92], [-1.15, 3.29, 27.1], [5.36, 0.8, 27.19], [1.88, 0.5, 28.55], [6.45, 0.62, 29.23], [2.34, 2.89, 29.16], [4.46, 4.3, 29.06], [4.27, 2.01, 53.06], [2.17, 2.46, 52.51], [1.3, 0.46, 52.42], [-1.27, 3.61, 52.11], [4.47, 0.88, 51.23], [0.7, 5.6, 51.22], [4.17, 4.51, 50.54], [6.6, 0.44, 50.43], [2.01, 3.67, 50.48], [-0.07, 2.72, 50.4], [1.88, 0.08, 49.51], [3.15, 1.88, 49.58], [5.45, 3.63, 48.83], [1.85, 4.75, 48.39], [5.49, 0.26, 48.38], [-0.25, 5.26, 47.55], [4.29, 2.08, 47.55], [4.41, 5.76, 46.74], [3.1, 3.88, 46.75], [3.14, 0.51, 46.29], [-0.09, 4.1, 45.52], [5.44, 2.32, 45.52], [1.9, 1.38, 44.71], [2.02, 3.67, 44.67], [6.57, 0.49, 44.67], [2.14, 5.96, 44.64], [4.12, 3.24, 43.83], [-1.4, 5.02, 43.83], [3.21, 0.46, 43.05], [-0.38, 1.57, 42.6], [0.94, 3.45, 42.6], [4.29, 2.08, 41.79], [-0.26, 5.26, 41.79], [2.18, 2.58, 40.98], [0.87, 0.7, 40.98], [5.37, 3.69, 40.53], [4.46, 0.92, 39.75], [0.89, 5.5, 39.76], [4.13, 4.56, 38.94], [6.57, 0.48, 38.91], [2.02, 3.67, 38.91], [-0.09, 2.77, 38.88], [1.89, 0.05, 38.07], [3.15, 1.84, 38.07], [5.44, 3.64, 37.29], [1.85, 4.76, 36.84], [5.49, 0.27, 36.84], [-0.25, 5.26, 36.03], [4.29, 2.08, 36.04], [4.4, 5.76, 35.21], [3.09, 3.89, 35.18], [3.12, 0.53, 34.76], [-0.04, 4.12, 34.02], [5.47, 2.32, 34.07], [1.85, 1.39, 33.17], [2.0, 3.68, 33.09], [6.52, 0.49, 33.16], [2.06, 6.0, 33.05], [4.31, 3.08, 32.3], [-1.41, 5.01, 32.37], [3.1, 0.58, 31.49], [6.1, 1.78, 31.13], [0.77, 3.55, 31.06], [-0.45, 5.39, 30.39]], "largest_force_eV_per_A": 0.032}, "notes_on_the_results": {"warnings": ["Alone, the slab of IrP₃ has states deep in its gap, as a face that isn't fully reconstructed does. Its bare levels, the dipole and the work may therefore be far from a real surface's, and so may the line-up where the crystals hardly bond.", "In r²SCAN's narrower gaps the two crystals' bands overlap, so charge that passes between them may make the offsets too small."]}, "run_times": ["structure search with the learned potential PET-MAD and D3 (112 atoms): 249 s on 16 vCPUs (AMD EPYC).", "r²SCAN+rVV10 potentials and edges of a bulk crystal in our DFT code, 2 runs (8 to 16 atoms): 5 s each on 16 vCPUs (AMD EPYC).", "HSE06 band edges of a bulk crystal in our DFT code, 2 runs (8 to 16 atoms): 9 to 12 s each on 16 vCPUs (AMD EPYC).", "r²SCAN+rVV10 relaxation of a slab in our DFT code, 3 runs (48 to 112 atoms): 63 to 702 s each on 16 vCPUs (AMD EPYC).", "r²SCAN+rVV10 single point of a slab in our DFT code, 3 runs (48 to 112 atoms): 56 to 195 s each on 16 vCPUs (AMD EPYC, Intel Xeon)."]}